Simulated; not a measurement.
{"property": "nucleation of a metal on a surface: a small cluster, flat against heaped", "metal": "Nb", "atoms": 2, "substrate": "monolayer MoTe₂", "series": ["Nb clusters on monolayer MoTe₂, by the number of atoms", "Clusters of 2 atoms on monolayer MoTe₂, by the metal", "Clusters of 2 Nb atoms, by the substrate"], "slab": "It's one free-standing layer. Its cell has 48 atoms.", "method": "Plane-wave PAW DFT, with a dipole correction, a 2×2 k-mesh and 0.03 eV of Gaussian smearing, from which the energies are extrapolated to none. r²SCAN+rVV10 (cutoff 450 eV) chose the structures. PBEsol (420 eV) and rev-vdW-DF2 (420 eV) relaxed those again wherever they give a value, with no wider search. Each of these has its own lattice constant. HSE06+D3(BJ) (420 eV) gives single points on r²SCAN+rVV10's structures. In the DFT code each final energy had a search for lower electronic states with collinear spins, which doesn't try every magnetic order. There is no spin–orbit, zero-point or thermal term, and no vibrations were calculated. The free atom is in each method's lowest state, which needn't be the real atom's.", "search": "The learned potentials PET-MAD-S v1.6.0 and PET-OMat-S v1.0.0 (with D3) and a third one relaxed 350 random, grown and altered starts, and any that split or came within 4.3 Å of its periodic image was dropped. r²SCAN+rVV10 at 450 eV on a 1×1 k-mesh shifted off Γ began to relax 15 of their low structures, and went on with 9, of which 4 had the full settings. A potential also chose some of the relaxations' steps, but every structure here ends on DFT's own forces (at most 0.06 eV/Å, or 0.08 in the other relaxed methods).", "definitions": "A cluster is heaped if an atom sits on top of others, or stands over 1.2 Å above one and clearly further from the slab, so an upright one counts. Any other is called flat, and can be tilted, puckered or even three-dimensional. Either may be a saddle. One under which a bond of the slab has parted counts apart, as reacted. Reactions, alloying and defects weren't searched for. But for their difference, the energies are of the lower of flat and heaped, and a positive binding is a gain.", "known_errors": "This method missed our own marks against measurements. In r²SCAN+rVV10, dimers' binding on metals had a median error of 47% (0.09 eV; always guessing the measured median gives 34%), too strong in 6 of 14, with the right sign in 10 of 11 changes over 0.1 eV. Lone atoms' binding, nearly all on metals, had a median error of 26% (0.53 eV; always guessing the measured median gives 15%), too strong in 21 of 26, with the right sign in 48 of 62 changes over 0.1 eV. Whether the flat cluster of six is the lower gave the observed wetting in 50 of 59 pairs, and wrongly said 'wets' in 9 and 'does not wet' in 0, while guessing that metals alone are wetted gets 50. No nitride, silica or passivated face was among these. A search of twice the effort from another seed, on 25 random pairs of this sort, ended over 0.1 eV lower for 8 of 129 structures and as much higher for 1 (by at most 1.2 eV, or 11% of that one's binding against free atoms). It found 6 forms that the first hadn't, and missed 3. With a denser mesh (and a metal one layer thicker) or a wider sheet, the binding per atom of 12 clusters of four against free atoms moved by at most 0.09 eV (2%). Heaped less flat moved by at most 0.11 eV (10% of its mean size), but for one case whose new search missed the lowest heap, by 2.0 eV.", "doubts": ["Some of these results are doubtful; see the notes after them."], "note": "Its flat form's atoms differ in height by 0.8 Å, so that form isn't a level layer.", "energies_eV": {"heaped less flat, for the whole cluster (positive if flat is lower)": {"r²SCAN+rVV10": 0.77, "rev-vdW-DF2": 0.72, "HSE06+D3(BJ)": 0.89}, "binding per atom, against lone adatoms": {"r²SCAN+rVV10": 0.74, "HSE06+D3(BJ)": 0.66}, "binding of the last atom, against a lone adatom": {"r²SCAN+rVV10": 1.49, "HSE06+D3(BJ)": 1.33}, "energy per atom over the bulk metal": {"r²SCAN+rVV10": 3.86, "PBEsol": 3.91, "rev-vdW-DF2": 3.79}, "binding per atom, against free atoms": {"r²SCAN+rVV10": 2.9, "PBEsol": 3.8, "rev-vdW-DF2": 3.56, "HSE06+D3(BJ)": 3.14}}, "agreement_on_the_sign": {"heaped less flat, for the whole cluster (positive if flat is lower)": "all 3 methods agree", "binding per atom, against lone adatoms": "all 4 methods agree"}, "changes_of_form": ["In PBEsol the heaped cluster became flat.", "Of the heaped structures that r²SCAN+rVV10 followed, 3 became flat. So the one that is given may be barely stable, or a saddle."], "reacted_over_the_lowest_intact_in_r²SCAN+rVV10_eV": -4.29, "structures_in_r²SCAN+rVV10": {"surface_cell_ang": [[14.16, 0.0], [7.08, 12.26]], "flat": {"shape": "a line", "raised_atoms": 0, "distances_between_neighbours_ang": [2.19], "each_atom's_nearest_in_the_slab_ang": ["Te 2.70", "Te 2.78, Te 2.79, Te 2.95"], "heights_over_the_clean_slab's_highest_atom_but_H_ang": [1.83], "largest_move_of_a_slab_atom_but_H_ang": 0.14, "bader_charge_e": 0.66, "atoms'_Hirshfeld_moments_muB": [1.5, -0.9], "moment_of_the_cell_muB": 0.0, "highest_filled_and_lowest_empty_level_on_the_mesh_from_the_vacuum_eV": [-3.78, -3.49], "binding_within_the_cluster_lifted_off_and_frozen_eV": 3.44, "binding_of_that_frozen_cluster_to_the_slab_eV": 2.35, "distance_to_its_periodic_image_ang": 12.5, "atoms_from_its_middle_ang": ["Nb -0.88 0.50 0.41", "Nb 0.88 -0.50 -0.41"], "nearest_slab_atoms_ang": ["Te -1.08 0.64 -2.29", "Te 0.74 -2.61 -2.22", "Te 2.64 0.68 -2.22"]}, "heaped": {"shape": "a line", "raised_atoms": 1, "distances_between_neighbours_ang": [2.03], "each_atom's_nearest_in_the_slab_ang": ["Te 4.03", "Te 2.87, Te 2.94, Te 3.06"], "heights_over_the_clean_slab's_highest_atom_but_H_ang": [3.79, 2.13], "largest_move_of_a_slab_atom_but_H_ang": 0.08, "bader_charge_e": 0.42, "atoms'_Hirshfeld_moments_muB": [2.0, 0.1], "moment_of_the_cell_muB": 2.0, "highest_filled_and_lowest_empty_level_on_the_mesh_from_the_vacuum_eV": [-4.01, -3.66], "binding_within_the_cluster_lifted_off_and_frozen_eV": 3.58, "binding_of_that_frozen_cluster_to_the_slab_eV": 1.44, "distance_to_its_periodic_image_ang": 13.1, "atoms_from_its_middle_ang": ["Nb -0.58 0.07 0.83", "Nb 0.58 -0.07 -0.83"], "nearest_slab_atoms_ang": ["Te -1.00 -1.10 -3.00", "Te 0.72 1.91 -2.99", "Te 2.50 -1.14 -2.96"]}, "reacted": {"shape": "a line", "distances_between_neighbours_ang": [2.53], "heights_over_the_clean_slab's_highest_atom_but_H_ang": [-0.55, 0.46], "slab_bonds_parted": {"Mo–Te": 3}, "bader_charge_e": 1.76, "atoms'_Hirshfeld_moments_muB": [0.0, 0.0], "moment_of_the_cell_muB": 0.0, "highest_filled_and_lowest_empty_level_on_the_mesh_from_the_vacuum_eV": [-4.69, -4.21], "distance_to_its_periodic_image_ang": 11.9, "atoms_from_its_middle_ang": ["Nb 0.45 1.07 -0.50", "Nb -0.45 -1.07 0.50"], "nearest_slab_atoms_ang": ["Mo -0.25 2.94 -2.02", "Te -0.19 0.89 2.27", "Mo 1.47 -1.09 -1.66", "Mo -2.00 -0.79 -1.64", "Te -2.21 -3.04 0.17", "Te 1.50 -3.01 0.28", "Te 1.49 3.65 0.07", "Te 3.17 0.40 0.02", "Te -0.20 0.45 -3.25", "Mo 3.15 2.58 -1.79"]}}, "states_in_HSE06+D3(BJ)": {"flat": {"moment_of_the_cell_muB": 0.0, "highest_filled_and_lowest_empty_level_on_the_mesh_from_the_vacuum_eV": [-3.72, -3.21]}, "heaped": {"moment_of_the_cell_muB": 2.0, "highest_filled_and_lowest_empty_level_on_the_mesh_from_the_vacuum_eV": [-3.96, -3.36]}, "clean slab": {"band_edges_from_the_vacuum_on_a_3x3_mesh_through_Gamma_eV": [-5.21, -3.7]}, "D3's_part_of_heaped_less_flat_which_can_jump_with_coordination_eV": 0.28}, "lone_adatom": {"binding_against_the_free_atom_eV": {"r²SCAN+rVV10": 2.15, "HSE06+D3(BJ)": 2.48}, "in_r²SCAN+rVV10": {"each_atom's_nearest_in_the_slab_ang": ["Te 2.69, Te 2.69, Te 2.69"], "heights_over_the_clean_slab's_highest_atom_but_H_ang": [1.58], "largest_move_of_a_slab_atom_but_H_ang": 0.19, "bader_charge_e": 0.7, "atoms'_Hirshfeld_moments_muB": [2.9], "moment_of_the_cell_muB": 5.0, "highest_filled_and_lowest_empty_level_on_the_mesh_from_the_vacuum_eV": [-3.96, -3.38]}}, "free_atom's_unpaired_electrons": {"r²SCAN+rVV10": 5.0, "PBEsol": 5.0, "rev-vdW-DF2": 5.0, "HSE06+D3(BJ)": 5.0}, "bulk_metal_cohesive_energy_eV": {"r²SCAN+rVV10": 6.76, "PBEsol": 7.7, "rev-vdW-DF2": 7.34}, "clean_slab_in_r²SCAN+rVV10": {"band_edges_from_the_vacuum_on_a_3x3_mesh_through_Gamma_eV": [-5.07, -3.9]}, "notes_on_the_results": {"doubts": ["With 1 and 2 Nb a reacted structure lies lower in r²SCAN+rVV10, so the intact ones that the energies use are only metastable.", "The program questioned the state or energy of the heaped cluster in HSE06+D3(BJ) (unconfirmed_state), the free atom in PBEsol (fractionally_occupied_shell) and the free atom in rev-vdW-DF2 (fractionally_occupied_shell)."]}, "run_times": ["relaxations with a learned potential, and not DFT, 6 runs (49 to 50 atoms): 1 to 9 s each on one shared H100.", "search for a cluster's structures on the learned potential PET-MAD-S v1.6.0, 2 runs (49 to 50 atoms): 92 to 247 s each on 8 vCPUs (AMD EPYC, Intel Xeon).", "search for a cluster's structures on the learned potential PET-OMat-S v1.0.0, 2 runs (49 to 50 atoms): 69 to 198 s each on 8 vCPUs (AMD EPYC).", "r²SCAN+rVV10 points of a first look at a cluster, in the DFT code, 7 runs (49 to 50 atoms): 13 to 20 s each on one H100.", "r²SCAN+rVV10 points of a first look at a cluster (first steps chosen on PET-MAD-S v1.6.0, corrected to them), in the DFT code, 8 runs (49 to 50 atoms): 22 to 35 s each on one H100.", "r²SCAN+rVV10 points of a first look at a cluster (first steps chosen on PET-OMat-S v1.0.0, corrected to them), in the DFT code, 8 runs (49 to 50 atoms): 21 to 33 s each on one H100.", "r²SCAN+rVV10 points that relax a cluster (first steps chosen on PET-MAD-S v1.6.0, corrected to them), in the DFT code, 3 runs (49 to 50 atoms): 16 to 21 s each on one H100.", "r²SCAN+rVV10 points that relax a cluster, in the DFT code (50 atoms): 32 s on one H100.", "r²SCAN+rVV10 points that relax a cluster (first steps chosen on PET-OMat-S v1.0.0, corrected to them), in the DFT code, 7 runs (49 to 50 atoms): 16 to 69 s each on one H100.", "r²SCAN+rVV10 points that relax a cluster, with the search for lower states (first steps chosen on PET-MAD-S v1.6.0, corrected to them), in the DFT code, 2 runs (49 to 50 atoms): 35 to 39 s each on one H100.", "r²SCAN+rVV10 points that relax a cluster, with the search for lower states (first steps chosen on PET-OMat-S v1.0.0, corrected to them), in the DFT code, 4 runs (49 to 50 atoms): 33 to 83 s each on one H100.", "PBEsol points that relax a cluster, with the search for lower states (first steps chosen on PET-MAD-S v1.6.0, corrected to them), in the DFT code (50 atoms): 36 s on one H100.", "rev-vdW-DF2 points that relax a cluster, with the search for lower states (first steps chosen on PET-MAD-S v1.6.0, corrected to them), in the DFT code (50 atoms): 49 s on one H100.", "HSE06+D3(BJ) single point of a cluster on its slab, with the search for lower states, in the DFT code, 3 runs (49 to 50 atoms): 144 to 162 s each on one H100.", "r²SCAN+rVV10 single points of a cluster lifted off its slab, with the search for lower states, in the DFT code, 2 runs (2 atoms): 12 to 24 s each on one H100.", "PBEsol points that relax a cluster, with the search for lower states (first steps chosen on PET-OMat-S v1.0.0, corrected to them), in the DFT code, 2 runs (49 to 50 atoms): 23 to 63 s each on one H100.", "PBEsol points that relax a cluster, with the search for lower states, in the DFT code (50 atoms): 36 s on one H100.", "rev-vdW-DF2 points that relax a cluster, with the search for lower states (first steps chosen on PET-OMat-S v1.0.0, corrected to them), in the DFT code, 2 runs (49 to 50 atoms): 22 to 30 s each on one H100.", "r²SCAN+rVV10 scan of a sheet's lattice constant in the DFT code (3 atoms): 17 s on 8 vCPUs (AMD EPYC).", "r²SCAN+rVV10 relaxation of a clean slab (48 atoms): 267 s on 16 vCPUs (AMD EPYC).", "test of whether clusters break a slab's bonds, on the learned potential PET-MAD-S v1.6.0 (52 atoms): 64 s on 4 vCPUs (Intel Xeon).", "test of whether clusters break a slab's bonds, on the learned potential PET-OMat-S v1.0.0 (52 atoms): 74 s on 4 vCPUs (Intel Xeon).", "drawing of a cluster's random starts, 14 runs (49 to 54 atoms): 2 to 4 s each on 4 vCPUs (AMD EPYC, Intel Xeon).", "PBEsol scan of a sheet's lattice constant in the DFT code (3 atoms): 17 s on 8 vCPUs (AMD EPYC).", "PBEsol relaxation of a clean slab, 2 runs (48 atoms): 13 to 83 s each on 16 vCPUs (AMD EPYC).", "rev-vdW-DF2 scan of a sheet's lattice constant in the DFT code (3 atoms): 22 s on 8 vCPUs (AMD EPYC).", "rev-vdW-DF2 relaxation of a clean slab, 2 runs (48 atoms): 18 to 296 s each on 16 vCPUs (AMD EPYC, Intel Xeon).", "r²SCAN+rVV10 single point of a clean slab, with the search for lower states, in the DFT code (48 atoms): 233 s on 16 vCPUs (AMD EPYC).", "r²SCAN+rVV10 states of a free atom in the DFT code (1 atoms): 89 s on 8 vCPUs (AMD EPYC).", "r²SCAN+rVV10 relaxation of a bulk metal in the DFT code (1 atoms): 10 s on 8 vCPUs (AMD EPYC).", "r²SCAN+rVV10 single point of a clean slab, for its band edges, in the DFT code (48 atoms): 7 s on one H200.", "PBEsol single point of a clean slab, with the search for lower states, in the DFT code (48 atoms): 52 s on 16 vCPUs (AMD EPYC).", "PBEsol states of a free atom in the DFT code (1 atoms): 28 s on 8 vCPUs (AMD EPYC).", "PBEsol relaxation of a bulk metal in the DFT code (1 atoms): 8 s on 8 vCPUs (AMD EPYC).", "rev-vdW-DF2 single point of a clean slab, with the search for lower states, in the DFT code (48 atoms): 66 s on 16 vCPUs (AMD EPYC).", "rev-vdW-DF2 states of a free atom in the DFT code (1 atoms): 267 s on 8 vCPUs (AMD EPYC).", "rev-vdW-DF2 relaxation of a bulk metal in the DFT code (1 atoms): 9 s on 8 vCPUs (AMD EPYC).", "HSE06+D3(BJ) single point of a clean slab, with the search for lower states, in the DFT code (48 atoms): 43 s on one H200.", "HSE06+D3(BJ) states of a free atom in the DFT code (1 atoms): 329 s on 8 vCPUs (AMD EPYC 9755).", "HSE06+D3(BJ) single point of a clean slab, for its band edges, in the DFT code (48 atoms): 14 s on one H200."]}